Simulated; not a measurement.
{"property": "how strain changes a point defect's energies", "host": "4H-SiC", "formula": "SiC", "defect": "B on a site of Si paired with N on a site of C", "symbol": "B_Si–N_C", "method": "Plane-wave PAW DFT, in a supercell of 160 sites with one k-point away from Γ, Gaussian smearing of 0.01 eV and no symmetry, at 0 K and without vibrations, dispersion or spin–orbit coupling. Each charge starts from its own lowest site, structure and spin, which a search of many sites, rebonded shapes and random moves had found in r²SCAN and HSE06, without strain and with an older build. HSE06 relaxed the atoms to 0.005 eV/Å without strain, and to 0.01 at each strain of the series. DD-r²SCAN and r²SCAN each moved the atoms again, without strain. Each method has its own lattice and elastic constants, and its cutoff's middle is 510 eV in HSE06, 570 eV in DD-r²SCAN and 570 eV in r²SCAN. DD-r²SCAN is a dielectric-dependent global hybrid on r²SCAN, whose 15.1% of exact exchange is the inverse of r²SCAN's optical permittivity. G₀W₀ gives only the slope of the host's gap, on r²SCAN's orbitals and lattice and among 6×6×2 k-points. Each relaxed cell was searched for lower electronic states. A strained one starts from the unstrained structure and magnetic order, so another form may come lower under strain. Dipoles come from the stress less the perfect supercell's, averaged over the defect's own symmetry.", "known_error": "Against measurements, and as a share of their mean size, HSE06 missed the volumes of 12 dopants in Si, Ge, GaAs and diamond by 20% on average, the pressure shifts of 16 levels in Si, Ge, GaAs and InP by 19%, and the traceless dipoles of 6 defects in Si and diamond by 26%, with every clear sign right. Most of those levels' shifts are largely the band's own. No other host was checked, and so no oxide or nitride.", "definitions": "Strain and stress are positive in tension. The conventional cell's a lies along x and its b in the plane of x and y, and tensors are listed as xx, yy, zz, yz, xz and xy. The elastic dipole is minus the formation energy's slope in the strain, with the atoms' chemical potentials fixed. The relaxation volume is that energy's slope in the pressure, where 1 Å³ is 6.24 meV/GPa. It's the crystal's change of volume at a fixed number of sites. An atom's listed neighbours are only its nearest, and may leave out bonds that are over about a tenth longer. Under biaxial strain the crystal is a film on the named plane with a free face, and under uniaxial stress a bar along the named direction with free sides, both by linear elasticity. The values hold only for the printed form and its copies under the host's symmetry. Any form on an unlike site or along an unlike bond (basal instead of along c, or the reverse) wasn't strained, though it can lie close in energy and have slopes of the other sign.", "notes": [], "host_crystal": {"space_group": "P6_3mc", "a_b_c_Å": {"HSE06": [3.073, 3.073, 10.056], "DD-r²SCAN": [3.069, 3.069, 10.048], "r²SCAN": [3.078, 3.078, 10.077]}, "volume_per_atom_Å3": {"HSE06": 10.28, "DD-r²SCAN": 10.25, "r²SCAN": 10.33}, "bulk_modulus_GPa": {"HSE06": 232, "DD-r²SCAN": 235, "r²SCAN": 227}, "elastic_constants_in_HSE06_GPa": {"C11": 528, "C12": 115, "C13": 57, "C33": 577, "C44": 171, "C66": 207}, "band_gap_eV": {"HSE06": 3.15, "DD-r²SCAN": 3.51, "r²SCAN": 2.61}, "gap_under_pressure_meV_per_GPa": {"HSE06": 2.3, "DD-r²SCAN": 3.0, "r²SCAN": 2.3, "G₀W₀": 4.4}}, "states": [{"charge": 0, "net_spin_μB": 0, "structure_in_HSE06": {"point_group_within_0.1_Å": "3m", "in_words": "One B has 3 C at 1.65 Å, and lies 0.35 Å from a site of Si, which in the perfect crystal has 4 neighbours at a mean 1.89 Å. One N has 3 Si at 1.80 Å, and lies 0.16 Å from a site of C, which in the perfect crystal has 4 neighbours at a mean 1.88 Å.", "nearest_atoms_Å": ["B 0.00 0.00 -1.20", "N 0.00 0.00 1.20", "C 1.41 -0.82 -1.46", "C 0.00 1.63 -1.47", "C -1.41 -0.81 -1.47", "Si 1.50 -0.87 1.68", "Si 0.00 1.74 1.68", "Si -1.50 -0.87 1.68"]}, "Bader_charges_and_volumes_in_HSE06": "B +1.86 e and 3.2 Å³; N -2.31 e and 14.7 Å³; the perfect host's C -2.86 e and 16.3 Å³; the perfect host's Si +2.86 e and 4.3 Å³", "elastic_dipole_eV": {"HSE06": [-15.1, -15.1, -1.1, 0.0, 0.0, 0.0], "DD-r²SCAN": [-15.2, -15.2, -0.4, 0.0, 0.0, 0.0], "r²SCAN": [-14.8, -14.8, -0.3, 0.0, 0.0, 0.0]}, "relaxation_volume_Å3": {"HSE06": -7.1, "DD-r²SCAN": -7.0, "r²SCAN": -7.0}, "slopes_of_the_formation_energy": {"meV_per_%_of_biaxial_strain": {"(0 0 1)": {"HSE06": 299, "DD-r²SCAN": 304, "r²SCAN": 296}}, "meV_per_%_of_strain_under_uniaxial_stress": {"[1 0 0]": {"HSE06": 118, "DD-r²SCAN": 121, "r²SCAN": 119}}}}], "agreement_of_the_methods": "Each of the defect's volumes and slopes has 3 methods. Of the 3 that aren't close to zero, they agree on every sign, and their range is a median 2% of the largest size.", "series_in_HSE06": {"hydrostatic_pressure": {"volume_change_%": [-1.5, 0.0, 1.5], "pressure_GPa": [3.6, 0.0, -3.38], "band_gap_eV": [3.153, 3.146, 3.138], "charge_0": {"change_in_formation_energy_meV": [-161, 0, 150], "mean_distance_from_B_to_its_3_nearest_C_Å": [1.65, 1.654, 1.659], "mean_distance_from_N_to_its_3_nearest_Si_Å": [1.797, 1.8, 1.803]}}, "biaxial_strain_on_(0 0 1)": {"strain_%": [-2.0, -1.0, 0.0, 1.0, 2.0], "stress_GPa": [-13.7, -6.58, 0.0, 6.06, 11.62], "volume_change_per_unit_strain": 1.8, "band_gap_eV": [2.986, 3.073, 3.146, 3.145, 3.042], "charge_0": {"change_in_formation_energy_meV": [-621, -305, 0, 293, 573], "mean_distance_from_B_to_its_3_nearest_C_Å": [1.621, 1.637, 1.654, 1.671, 1.69], "mean_distance_from_N_to_its_3_nearest_Si_Å": [1.771, 1.785, 1.8, 1.816, 1.834]}}, "uniaxial_stress_along_[1 0 0]": {"strain_%": [-1.0, 0.0, 1.0], "stress_GPa": [-5.12, 0.0, 4.87], "volume_change_per_unit_strain": 0.71, "band_gap_eV": [3.04, 3.146, 3.069], "charge_0": {"change_in_formation_energy_meV": [-120, 0, 117], "mean_distance_from_B_to_its_3_nearest_C_Å": [1.647, 1.654, 1.66], "mean_distance_from_N_to_its_3_nearest_Si_Å": [1.794, 1.8, 1.805]}}}, "run_times": ["HSE06 relaxation and search for lower states of the perfect supercell, in the DFT code (160 atoms): 21 s on one H100.", "HSE06 relaxation and search for lower states, in the DFT code (160 atoms): 23 s on one H100.", "HSE06 relaxations and searches for lower states under strain of the perfect supercell, in the DFT code, 3 runs (160 atoms): 33 to 60 s each on one H200.", "HSE06 relaxations and searches for lower states under strain, in the DFT code (160 atoms): 127 s on one H100.", "DD-r²SCAN relaxation and search for lower states of the perfect supercell, in the DFT code (160 atoms): 26 s on one H100.", "DD-r²SCAN relaxation and search for lower states, in the DFT code (160 atoms): 31 s on one H100.", "r²SCAN relaxation and search for lower states of the perfect supercell, in the DFT code (160 atoms): 89 s on 8 vCPUs (AMD EPYC).", "r²SCAN relaxation and search for lower states, in the DFT code (160 atoms): 123 s on 8 vCPUs (AMD EPYC 9755)."]}